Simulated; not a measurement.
{"formula": "La3Ga2Ge3", "space_group": "I4cm", "property": "plasma frequency and Fermi velocity", "method": {"name": "r²SCAN", "program": "The DFT code and BoltzTraP2 26.3.1", "known_error": "In our tests on 28 metals, its plasma frequencies missed the measured ones by 13% in the median and were mostly too high, most of all in the magnets Fe and FeSn, at 1.7 and 2.6 times the measured."}, "notes": ["BoltzTraP2 interpolated the bands from 834 irreducible k-points. The sums over the Fermi surface are at 300 K, without spin–orbit coupling. The plasma frequency is Drude's, unscreened. All electrons are taken to have one mean free path λ, which isn't calculated. Correlations that make electrons heavier are left out."], "caution": "The crystal's structure or ground state is in some doubt; see the notes after the results.", "structure": {"cell": {"a": 8.207, "c": 11.667}, "sites": [["La", "4a", 0, 0, 0], ["La", "8c", 0.166, 0.666, 0.2429], ["Ga", "8c", 0.1352, 0.6352, 0.9382], ["Ge", "4a", 0, 0, 0.2528], ["Ge", "8c", 0.1463, 0.6463, 0.5453]], "relaxed_in": "r²SCAN", "starting_structure": "a guess, made by putting other elements into another crystal's structure, and relaxing or resizing it with learned potentials"}, "values": {"plasma_frequency_eV": 2.0, "rms_fermi_velocity_1e5_m_per_s": 2.69, "resistivity_times_mean_free_path_1e-16_ohm_m2": 36.5, "lowest_plasma_frequency_eV": 1.83, "highest_plasma_frequency_eV": 2.3, "resistivity_times_mean_free_path_along_best_axis_1e-16_ohm_m2": 28.8, "resistivity_times_mean_free_path_along_worst_axis_1e-16_ohm_m2": 42.0}, "ground_state": {"method": "r²SCAN", "program": "dft", "energy_above_hull_meV_per_atom": 26, "magnetic_order": "none"}, "notes_on_the_results": {"notes": ["The plasma frequency is 1.83 eV in the ab plane and 2.30 along c, with a root mean square of 2.00. On their own k-mesh, these sums have 0.52 states per eV and atom at the Fermi level.", "The resistivity times λ is 42.0 × 10⁻¹⁶ Ω m² in the ab plane and 28.8 along c, with a harmonic mean of 36.5.", "The remaining notes are on the crystal's structure and ground state.", "Another structure of this formula, one built by analogy with a form of Er₃Ga₂Ge₃, in space group Cmcm, lies 14 meV per atom below the crystal."]}, "run_times": {"this_property": ["r²SCAN single point with band energies, 9 runs (16 atoms, 5×5×5 k-mesh): from 36 s (bands at 27 k-points) to 3.2 min (bands at 320 k-points) on 16 vCPUs, summing to 14 min.", "BoltzTraP2, band interpolation and Boltzmann transport, 5 runs (16 atoms, 6 bands): from 2 s (27 irreducible k-points) to 6 s (834 irreducible k-points) on 4 vCPUs (AMD EPYC), summing to 17 s.", "Together these used 3.8 vCPU-hours."]}}